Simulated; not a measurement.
{"material": "amorphous Si₄₁Al₃₆Y₂₃ oxynitride with 39% N", "family": "silicate, aluminate and oxynitride glasses", "design": {"Al": 36, "Mg": 0, "Sr": 0, "La": 0, "Y": 23, "Sc": 0, "Ta": 0, "Ti": 0, "nitrogen": 39}, "nominal_atomic_percent": {"Si": 16.89, "Al": 14.83, "Y": 9.48, "O": 35.86, "N": 22.93}, "method": "One small cell of this glass, which a learned potential quenched from the melt. r²SCAN in the DFT code relaxed the atoms without spin, in a cell whose volume the potential had set, and HSE06 was run on the result. A gap lies between a cell's highest filled and lowest empty levels at Γ, so tail and defect states count. The formation energy is from the elements' crystals and O₂ and N₂ molecules, with no correction. The quench is many orders of magnitude faster than any real melt's, and the glass has no hydrogen or pores, so a deposited film may be denser or lighter. This composition may crystallise, unmix or lose nitrogen when it is really melted.", "check_against_measurements": "None of these values has been checked against measurements.", "atoms_in_the_cell": {"Al": 11, "N": 18, "O": 28, "Si": 14, "Y": 7}, "shows_crystalline_order": false, "formation_energy_ev_per_atom": -2.423, "r2scan_gap_ev": 3.677, "hse06_gap_ev": 4.543, "relaxation": {"converged": true, "steps": 7, "energy_change_ev": -0.096, "largest_force_left_ev_per_angstrom": 0.049}, "structure_from_the_learned_potential": {"cubic_cell_side_angstrom": 9.882, "positions_angstrom": {"Al": [[4.129, 3.659, 6.845], [4.843, 8.195, 3.371], [0.895, 6.254, 4.21], [5.323, 6.124, 5.54], [3.566, 5.465, 2.945], [7.586, 4.932, 1.053], [0.355, 1.717, 3.848], [6.457, 6.456, 8.651], [2.7, 1.295, 1.684], [6.959, 4.106, 7.682], [1.994, 8.983, 4.705]], "N": [[6.319, 2.442, 4.374], [6.604, 5.253, 4.368], [8.024, 7.229, 8.992], [0.451, 9.461, 8.741], [5.778, 2.924, 7.083], [4.957, 8.398, 1.542], [0.164, 7.724, 0.943], [5.71, 0.382, 5.957], [7.036, 3.402, 1.926], [4.554, 1.269, 1.717], [6.68, 8.127, 4.078], [9.217, 4.941, 0.329], [2.756, 8.081, 9.501], [8.781, 3.853, 7.526], [0.325, 3.16, 4.99], [2.792, 1.177, 8.266], [1.978, 4.907, 3.608], [7.309, 0.38, 1.353]], "O": [[2.112, 2.117, 3.336], [5.256, 7.787, 6.287], [4.301, 6.641, 4.011], [1.041, 3.34, 8.746], [4.653, 3.995, 2.928], [2.612, 2.744, 0.725], [7.817, 8.589, 6.623], [4.896, 7.086, 8.944], [1.547, 0.023, 1.425], [8.109, 1.676, 6.214], [0.564, 0.099, 4.375], [3.149, 3.0, 5.483], [6.477, 4.761, 9.414], [0.562, 1.477, 6.891], [2.187, 9.1, 6.545], [1.068, 6.415, 5.945], [8.607, 2.358, 9.861], [9.223, 1.649, 2.494], [1.435, 7.772, 3.59], [3.836, 5.912, 1.223], [5.745, 0.042, 9.257], [3.568, 3.781, 8.538], [4.026, 5.357, 6.449], [0.565, 6.37, 8.434], [6.693, 5.747, 7.013], [7.364, 6.355, 2.032], [8.973, 6.683, 4.14], [3.626, 9.339, 4.086]], "Si": [[4.062, 7.4, 0.477], [6.281, 3.82, 3.486], [1.431, 0.353, 7.626], [7.967, 1.94, 1.506], [5.62, 0.068, 1.054], [9.418, 2.645, 6.417], [7.386, 6.57, 3.639], [6.512, 1.887, 5.941], [2.455, 2.647, 8.983], [6.486, 8.77, 5.691], [9.408, 3.652, 9.146], [1.923, 3.502, 4.474], [1.298, 8.771, 0.196], [9.449, 6.588, 9.732]], "Y": [[4.338, 9.483, 7.726], [8.926, 6.598, 6.784], [4.783, 3.513, 0.723], [9.392, 8.85, 2.709], [8.069, 9.477, 8.887], [4.363, 1.515, 4.081], [2.496, 6.612, 7.566]]}}, "structure_relaxed_by_dft": {"cubic_cell_side_angstrom": 9.882, "positions_angstrom": {"Al": [[4.142, 3.642, 6.834], [4.859, 8.176, 3.352], [0.906, 6.263, 4.226], [5.339, 6.112, 5.552], [3.566, 5.475, 2.945], [7.599, 4.917, 1.071], [0.354, 1.721, 3.843], [6.437, 6.438, 8.655], [2.688, 1.316, 1.676], [6.949, 4.087, 7.698], [2.011, 8.979, 4.694]], "N": [[6.257, 2.446, 4.374], [6.617, 5.253, 4.368], [8.023, 7.184, 8.988], [0.469, 9.479, 8.729], [5.784, 2.886, 7.1], [4.955, 8.402, 1.531], [0.111, 7.786, 0.926], [5.732, 0.374, 5.923], [7.033, 3.402, 1.95], [4.549, 1.278, 1.707], [6.687, 8.124, 4.059], [9.242, 4.943, 0.377], [2.741, 8.08, 9.496], [8.771, 3.836, 7.553], [0.326, 3.166, 4.985], [2.799, 1.216, 8.246], [1.992, 4.928, 3.63], [7.285, 0.377, 1.335]], "O": [[2.101, 2.131, 3.318], [5.271, 7.782, 6.291], [4.329, 6.633, 4.003], [1.026, 3.321, 8.753], [4.656, 4.019, 2.917], [2.644, 2.77, 0.713], [7.835, 8.571, 6.599], [4.865, 7.039, 8.945], [1.557, 0.041, 1.395], [8.118, 1.709, 6.118], [0.588, 0.106, 4.363], [3.148, 2.982, 5.476], [6.488, 4.749, 9.434], [0.533, 1.485, 6.903], [2.199, 9.154, 6.524], [1.077, 6.449, 5.96], [8.599, 2.364, 0.007], [9.188, 1.616, 2.521], [1.439, 7.769, 3.58], [3.812, 5.932, 1.237], [5.722, 0.011, 9.249], [3.545, 3.822, 8.516], [4.031, 5.336, 6.431], [0.57, 6.363, 8.463], [6.679, 5.727, 7.028], [7.363, 6.353, 2.024], [8.979, 6.691, 4.122], [3.648, 9.313, 4.074]], "Si": [[4.053, 7.408, 0.475], [6.271, 3.827, 3.494], [1.439, 0.378, 7.617], [7.948, 1.931, 1.521], [5.603, 0.065, 1.041], [9.417, 2.651, 6.417], [7.391, 6.567, 3.632], [6.514, 1.882, 5.921], [2.458, 2.677, 8.979], [6.5, 8.754, 5.677], [9.404, 3.657, 9.176], [1.926, 3.505, 4.462], [1.292, 8.793, 0.185], [9.451, 6.582, 9.755]], "Y": [[4.353, 9.513, 7.698], [8.934, 6.595, 6.814], [4.801, 3.504, 0.744], [9.371, 8.838, 2.755], [8.107, 9.443, 8.956], [4.345, 1.5, 4.071], [2.509, 6.575, 7.616]]}}, "run_times": ["a learned potential's quench at 7 K/ps in LAMMPS, 4 melts to a run, 4 runs (398 atoms): 4,064 to 5,175 s each on 4 vCPUs (AMD EPYC).", "a learned potential's quench of 6 small cells in LAMMPS (80 atoms): 308 s on 4 vCPUs (AMD EPYC).", "r²SCAN relaxation, 6 runs (78 to 80 atoms): 30 to 66 s each on 16 vCPUs (Intel Xeon).", "r²SCAN single point, 6 runs (78 to 80 atoms): 6 to 21 s each on 16 vCPUs (AMD EPYC, Intel Xeon).", "HSE06 single point, 6 runs (78 to 80 atoms): 20 to 33 s each on 16 vCPUs (Intel Xeon)."]}